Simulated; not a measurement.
{"material": "Pm-3m LaAlO₃(110) on Fm-3m Cs₂PbCl₆(110)", "family": "junctions of semiconductors and insulators", "design": {"substrate": "Cs2PbCl6", "film": "LaAlO3 Pm-3m", "fit": 1}, "method": "One abrupt interface between two stoichiometric slabs in vacuum, at 0 K, with the film strained to the substrate. Indices are on the axes of each space group's standard setting. Each crystal was relaxed beforehand in r²SCAN+rVV10 in VASP. The learned potential PET-MAD ranked its faces and endings, and with D3 chose the arrangement, and but for magnetic metals and some other magnets set the film's thinning and inner displacements and each slab's far face, which DFT holds as they are. r²SCAN+rVV10 in our DFT code (PAW, 480 eV, dipole correction) relaxed up to 6 Å on each side of the interface, and the same atoms of each slab alone, for up to three pairs of endings. The values are those of the pair with the highest work of separation less the cost of its two cuts, which is the potential's less what the bare slabs gain in DFT. Band edges are those of the unstrained bulk crystals in HSE06, plus any spin–orbit shift from r²SCAN in VASP, lined up by the atoms' potentials in each slab's middle, and followed to the interface along any field there.", "check_against_measurements": {"summary": "The valence offsets were compared with published measurements on 103 pairs, whatever face was measured, and the conduction offsets on 40, many of them derived from measured gaps. They were 0.91 and 0.93 eV off (root mean square). Half of the valence offsets were within 0.38 eV, but 19 missed by over 1 eV, and the worst by 3.9 eV. Sorted afterwards, those with a face that is said to be made neutral by a partly filled plane, or with a warning of a field, did no better than predicting no change, and those with a gap of over 6 eV were about 1.2 eV off. The work and the dipole are unchecked. About a fifth of the library was added after this comparison: most of its magnets, ordered alloys and semimetals, every crystal of over 24 atoms, and those with Pr, Nd or a noble gas.", "properties": {"valence offset": {"bar": "missed, with a mean error in a change of 0.92 eV, against a bar of 0.35 and 1.76 for predicting no change", "least_change_taken_as_resolved": "0.95 eV"}, "conduction offset": {"bar": "missed, with a mean error in a change of 0.70 eV, against a bar of 0.35 and 1.42 for predicting no change", "least_change_taken_as_resolved": "0.95 eV"}}}, "known_limit": "Our DFT code often warns that a k-mesh, which is shifted off Γ, lacks the crystal's symmetry. For 107 bulk crystals with that warning, the HSE06 gaps were within 0.1 eV of VASP's. Its effect on the slabs is untested.", "warnings": ["Nothing tests how far the two crystals would react in time, or whether this interface could be grown. Other faces, endings or oxygen contents can give very different values."], "caution": "Some of these results are doubtful; see the notes after them.", "substrate": {"formula": "Cs2PbCl6", "space_group": "Fm-3m", "lattice_lengths_A": [10.377, 10.377, 10.377], "face": "(110)", "cells_in_the_ending": 1, "outer_planes_before_relaxing": "Cl₂, Cs₂PbCl₂ at 1.8 Å (the cut goes through a plane of Cl₄, and leaves it partly filled, with Cl₂)", "on_the_relaxed_bare_face": "each element's outermost atom lies at a depth of 0.0 Å for Cl, 1.7 Å for Pb and 1.9 Å for Cs", "hse06_gap_eV": 2.42, "r2scan_rvv10_gap_without_spin_orbit_coupling_eV": 1.59, "spin_orbit_coupling_included": true, "bare_ionisation_energy_eV": 8.29, "bare_electron_affinity_eV": 5.87}, "film": {"formula": "LaAlO3", "space_group": "Pm-3m", "lattice_lengths_A": [3.775, 3.775, 3.775], "face": "(110)", "cells_in_the_ending": 1, "outer_planes_before_relaxing": "O, LaAlO at 1.3 Å, O₂ at 2.7 Å (the cut goes through a plane of O₂, and leaves it partly filled, with O)", "on_the_relaxed_bare_face": "each element's outermost atom lies at a depth of 0.0 Å for O, 1.0 Å for La and 1.1 Å for Al", "note": "The lattice lengths are the unstrained crystal's, and the bare levels the strained film's.", "hse06_gap_eV": 4.87, "r2scan_rvv10_gap_without_spin_orbit_coupling_eV": 4.0, "spin_orbit_coupling_included": true, "bare_ionisation_energy_eV": 7.6, "bare_electron_affinity_eV": 2.73}, "fit": "4 cells of LaAlO₃(110) on 1 of Cs₂PbCl₆(110), with [001] along [1-10], in 76.1 Å² and 185 atoms; the film is strained by −2.8% and −2.8% in the plane and +1.6% along its normal", "values": {"valence_offset_eV": 1.17, "conduction_offset_eV": 3.62, "work_of_separation_J_per_m2": 0.42, "shortest_distance_across_A": 2.72, "interface_dipole_eV": 0.49, "alignment": "staggered (type II), with the lower conduction edge in Cs₂PbCl₆ and the higher valence edge in LaAlO₃"}, "standard_errors": {}, "definitions": {"valence_offset_eV": "The film's valence edge less the substrate's.", "conduction_offset_eV": "The film's conduction edge less the substrate's.", "work_of_separation_J_per_m2": "The energy to part the interface into two relaxed slabs, with the film still strained.", "shortest_distance_across_A": "The shortest distance between an atom of the substrate and one of the film.", "interface_dipole_eV": "How far joining raises the film's levels against the substrate's, from where a common vacuum level puts them."}, "search": ["the learned potential PET-MAD, with D3's dispersion, relaxed 32 placings, and has a work of separation of 0.82 J/m² for this one", "Cs₂PbCl₆ ends, before relaxing and in one cell of its face, in Cl₂, Cs₂PbCl₂ at 1.8 Å (the cut goes through a plane of Cl₄, and leaves it partly filled, with Cl₂)", "LaAlO₃ ends, before relaxing and in one cell of its face, in O, LaAlO at 1.3 Å, O₂ at 2.7 Å (the cut goes through a plane of O₂, and leaves it partly filled, with O)"], "other_endings": [], "bonding": "shortest distance across 2.72 Å (Al–Cl, the film's atom first); contacts within 1.17 times their covalent radii and 0.7 Å of both atoms' shortest: O–Cs 5.3 per nm² at 3.17–3.26 Å, La–Cl 2.6 per nm² at 3.20 Å", "structure": {"cell_A": [[7.337, 0.0, 0.0], [0.0, 10.377, 0.0], [0.0, 0.0, 51.2]], "symbols": "Cl Cl Cs Cs Pb Cl Cl Cl Cl Cl Cl Cs Cs Pb Cl Cl Cl Cl Cl Cl Cs Cs Pb Cl Cl Cl Cl Cl Cl Cs Cs Pb Cl Cl Cl Cl Cl Cl Cs Cs Pb Cl Cl Cl Cl O La Al O O O La Al O O O La Al O O O La Al O O O La Al O O O La Al O O O La Al O O O La Al O O O La Al O O O La Al O O O La Al O O O La Al O O O La Al O O O La Al O O O La Al O O O La Al O O O La Al O O O La Al O O O La Al O O O La Al O O O La Al O O O La Al O O O La Al O O O La Al O O O La Al O O O La Al O O O La Al O O O La Al O O", "substrate_atoms": 45, "positions_from_the_learned_potential_A": [[5.48, 10.38, 6.64], [1.84, 10.37, 6.64], [3.67, 2.47, 8.48], [3.67, 7.9, 8.47], [7.33, 10.37, 8.33], [7.33, 7.83, 8.41], [7.33, 2.54, 8.41], [1.77, 10.37, 10.19], [5.56, 10.37, 10.2], [1.89, 5.19, 10.24], [5.44, 5.19, 10.24], [0.0, 7.78, 12.07], [0.0, 2.59, 12.07], [3.67, 5.19, 12.07], [3.67, 2.64, 12.07], [3.67, 7.73, 12.07], [5.47, 5.19, 13.87], [1.87, 5.19, 13.87], [5.54, 0.0, 13.94], [1.8, 0.0, 13.94], [3.67, 2.59, 15.74], [3.67, 7.78, 15.74], [0.0, 0.0, 15.74], [0.0, 7.83, 15.74], [0.0, 2.54, 15.74], [1.8, 0.0, 17.54], [5.54, 0.0, 17.54], [1.87, 5.19, 17.61], [5.47, 5.19, 17.61], [0.0, 7.81, 19.42], [0.01, 2.52, 19.59], [3.67, 5.22, 19.4], [3.66, 2.69, 19.44], [3.67, 7.74, 19.37], [5.45, 5.27, 21.22], [1.89, 5.27, 21.22], [5.43, 10.29, 21.23], [1.9, 10.29, 21.22], [3.67, 2.79, 23.09], [3.67, 7.99, 23.29], [0.0, 10.09, 23.05], [7.33, 7.02, 23.66], [0.0, 2.51, 23.32], [2.06, 0.44, 25.13], [5.29, 0.44, 25.13], [1.84, 2.97, 44.56], [0.0, 2.05, 43.56], [1.84, 4.45, 43.47], [0.0, 4.77, 43.71], [1.84, 5.91, 42.24], [1.84, 3.38, 42.02], [0.0, 4.61, 40.76], [1.84, 1.99, 40.8], [0.0, 1.98, 40.79], [1.84, 3.26, 39.4], [1.84, 5.86, 39.46], [0.0, 7.19, 38.08], [1.84, 4.59, 38.08], [0.0, 4.59, 38.08], [1.84, 5.89, 36.73], [1.84, 3.3, 36.73], [0.0, 4.59, 35.37], [1.84, 7.19, 35.37], [0.0, 7.19, 35.37], [1.84, 3.3, 34.02], [1.84, 5.89, 34.02], [0.0, 7.19, 32.66], [1.84, 4.59, 32.66], [0.0, 4.59, 32.66], [1.84, 5.85, 31.31], [1.9, 3.23, 31.4], [0.0, 4.63, 29.94], [1.8, 7.2, 29.97], [0.0, 7.24, 30.18], [1.88, 3.43, 28.81], [1.68, 5.97, 28.54], [0.0, 7.15, 26.53], [1.84, 4.5, 27.39], [0.0, 4.65, 27.06], [1.99, 3.22, 26.15], [1.84, 8.16, 44.56], [0.0, 7.23, 43.56], [1.84, 9.64, 43.47], [0.0, 9.96, 43.71], [1.84, 0.72, 42.24], [1.84, 8.57, 42.02], [0.0, 9.8, 40.76], [1.84, 7.18, 40.8], [0.0, 7.17, 40.79], [1.84, 8.45, 39.4], [1.84, 0.68, 39.46], [0.0, 2.0, 38.08], [1.84, 9.78, 38.08], [0.0, 9.78, 38.08], [1.84, 0.7, 36.73], [1.84, 8.48, 36.73], [0.0, 9.78, 35.37], [1.84, 2.0, 35.37], [0.0, 2.0, 35.37], [1.84, 8.48, 34.02], [1.84, 0.7, 34.02], [0.0, 2.0, 32.66], [1.84, 9.78, 32.66], [0.0, 9.78, 32.66], [1.84, 0.67, 31.29], [1.91, 8.42, 31.42], [0.0, 9.84, 29.83], [1.81, 1.99, 29.91], [0.0, 2.06, 30.14], [1.87, 8.61, 28.82], [1.69, 0.81, 28.43], [0.0, 2.14, 26.36], [1.83, 9.64, 27.27], [0.0, 9.63, 27.15], [1.99, 8.09, 26.21], [5.51, 2.97, 44.56], [3.67, 2.05, 43.56], [5.51, 4.45, 43.47], [3.67, 4.77, 43.71], [5.51, 5.91, 42.24], [5.51, 3.38, 42.02], [3.67, 4.61, 40.76], [5.51, 1.99, 40.8], [3.67, 1.98, 40.79], [5.51, 3.26, 39.4], [5.51, 5.86, 39.46], [3.67, 7.19, 38.08], [5.51, 4.59, 38.08], [3.67, 4.59, 38.08], [5.51, 5.89, 36.73], [5.51, 3.3, 36.73], [3.67, 4.59, 35.37], [5.51, 7.19, 35.37], [3.67, 7.19, 35.37], [5.51, 3.3, 34.02], [5.51, 5.89, 34.02], [3.67, 7.19, 32.66], [5.51, 4.59, 32.66], [3.67, 4.59, 32.66], [5.51, 5.85, 31.31], [5.44, 3.23, 31.4], [3.67, 4.58, 30.03], [5.55, 7.2, 29.97], [3.67, 7.09, 29.98], [5.47, 3.43, 28.81], [5.67, 5.98, 28.53], [3.67, 7.25, 27.46], [5.51, 4.51, 27.39], [3.67, 4.87, 27.3], [5.36, 3.23, 26.15], [5.51, 8.16, 44.56], [3.67, 7.23, 43.56], [5.51, 9.64, 43.47], [3.67, 9.96, 43.71], [5.51, 0.72, 42.24], [5.51, 8.57, 42.02], [3.67, 9.8, 40.76], [5.51, 7.18, 40.8], [3.67, 7.17, 40.79], [5.51, 8.45, 39.4], [5.51, 0.68, 39.46], [3.67, 2.0, 38.08], [5.51, 9.78, 38.08], [3.67, 9.78, 38.08], [5.51, 0.7, 36.73], [5.51, 8.48, 36.73], [3.67, 9.78, 35.37], [5.51, 2.0, 35.37], [3.67, 2.0, 35.37], [5.51, 8.48, 34.02], [5.51, 0.7, 34.02], [3.67, 2.0, 32.66], [5.51, 9.78, 32.66], [3.67, 9.78, 32.66], [5.51, 0.67, 31.29], [5.44, 8.42, 31.42], [3.67, 9.8, 29.98], [5.54, 1.99, 29.91], [3.67, 1.92, 29.91], [5.48, 8.62, 28.83], [5.66, 0.81, 28.43], [3.67, 2.0, 27.21], [5.52, 9.64, 27.27], [3.67, 9.88, 27.43], [5.35, 8.09, 26.21]], "relaxed_positions_A": [[5.48, 10.38, 6.64], [1.84, 10.37, 6.64], [3.67, 2.47, 8.48], [3.67, 7.9, 8.47], [7.33, 10.37, 8.33], [7.33, 7.83, 8.41], [7.33, 2.54, 8.41], [1.77, 10.37, 10.19], [5.56, 10.37, 10.2], [1.89, 5.19, 10.24], [5.44, 5.19, 10.24], [0.0, 7.78, 12.07], [0.0, 2.59, 12.07], [3.67, 5.19, 12.07], [3.67, 2.64, 12.07], [3.67, 7.73, 12.07], [5.47, 5.19, 13.87], [1.87, 5.19, 13.87], [5.54, 0.0, 13.94], [1.8, 0.0, 13.94], [3.67, 2.59, 15.74], [3.67, 7.78, 15.74], [0.0, 0.0, 15.74], [0.0, 7.83, 15.74], [0.0, 2.54, 15.74], [1.8, 0.0, 17.54], [5.54, 0.0, 17.54], [1.87, 5.19, 17.61], [5.47, 5.19, 17.61], [0.0, 7.82, 19.39], [0.0, 2.67, 19.37], [3.67, 5.26, 19.42], [3.67, 2.74, 19.52], [3.67, 7.79, 19.35], [5.47, 5.35, 21.24], [1.87, 5.35, 21.24], [5.49, 10.45, 21.2], [1.86, 10.45, 21.19], [3.67, 3.13, 23.43], [3.67, 8.02, 23.36], [0.0, 10.52, 22.89], [7.34, 8.01, 23.09], [0.0, 2.66, 22.93], [1.88, 0.33, 24.72], [5.46, 0.33, 24.72], [1.84, 2.86, 44.51], [0.0, 1.93, 43.5], [1.84, 4.34, 43.41], [0.0, 4.66, 43.65], [1.84, 5.8, 42.19], [1.84, 3.26, 41.96], [0.0, 4.5, 40.7], [1.84, 1.88, 40.74], [0.0, 1.87, 40.73], [1.84, 3.15, 39.34], [1.84, 5.75, 39.41], [0.0, 7.07, 38.03], [1.84, 4.48, 38.03], [0.0, 4.48, 38.03], [1.84, 5.78, 36.67], [1.84, 3.18, 36.67], [0.0, 4.48, 35.32], [1.84, 7.07, 35.32], [0.0, 7.07, 35.32], [1.84, 3.18, 33.96], [1.84, 5.78, 33.96], [0.0, 7.07, 32.6], [1.84, 4.48, 32.6], [0.0, 4.48, 32.6], [1.83, 5.74, 31.22], [1.87, 3.14, 31.28], [0.0, 4.48, 29.9], [1.82, 7.07, 29.9], [0.0, 7.09, 29.92], [1.86, 3.26, 28.65], [1.79, 5.8, 28.46], [0.0, 7.1, 27.07], [1.84, 4.36, 27.24], [0.0, 4.62, 26.98], [1.91, 3.0, 26.06], [1.84, 8.05, 44.51], [0.0, 7.12, 43.5], [1.84, 9.53, 43.41], [0.0, 9.85, 43.65], [1.84, 0.61, 42.19], [1.84, 8.45, 41.96], [0.0, 9.68, 40.7], [1.84, 7.07, 40.74], [0.0, 7.06, 40.73], [1.84, 8.34, 39.34], [1.84, 0.56, 39.41], [0.0, 1.88, 38.03], [1.84, 9.67, 38.03], [0.0, 9.67, 38.03], [1.84, 0.59, 36.67], [1.84, 8.37, 36.67], [0.0, 9.67, 35.32], [1.84, 1.88, 35.32], [0.0, 1.88, 35.32], [1.84, 8.37, 33.96], [1.84, 0.59, 33.96], [0.0, 1.88, 32.6], [1.84, 9.67, 32.6], [0.0, 9.67, 32.6], [1.85, 0.55, 31.19], [1.86, 8.33, 31.29], [0.0, 9.7, 29.84], [1.82, 1.87, 29.85], [0.0, 1.9, 29.95], [1.85, 8.45, 28.66], [1.76, 0.64, 28.34], [0.0, 1.91, 26.77], [1.84, 9.5, 27.16], [0.0, 9.68, 27.03], [1.9, 7.96, 26.1], [5.51, 2.86, 44.51], [3.67, 1.93, 43.5], [5.51, 4.34, 43.41], [3.67, 4.66, 43.65], [5.51, 5.8, 42.19], [5.51, 3.26, 41.96], [3.67, 4.5, 40.7], [5.51, 1.88, 40.74], [3.67, 1.87, 40.73], [5.51, 3.15, 39.34], [5.51, 5.75, 39.41], [3.67, 7.07, 38.03], [5.51, 4.48, 38.03], [3.67, 4.48, 38.03], [5.51, 5.78, 36.67], [5.51, 3.18, 36.67], [3.67, 4.48, 35.32], [5.51, 7.07, 35.32], [3.67, 7.07, 35.32], [5.51, 3.18, 33.96], [5.51, 5.78, 33.96], [3.67, 7.07, 32.6], [5.51, 4.48, 32.6], [3.67, 4.48, 32.6], [5.51, 5.74, 31.22], [5.47, 3.14, 31.28], [3.67, 4.48, 29.95], [5.52, 7.07, 29.9], [3.67, 7.03, 29.89], [5.49, 3.26, 28.65], [5.56, 5.8, 28.46], [3.67, 7.1, 27.29], [5.5, 4.36, 27.24], [3.67, 4.7, 27.04], [5.44, 3.0, 26.06], [5.51, 8.05, 44.51], [3.67, 7.12, 43.5], [5.51, 9.53, 43.41], [3.67, 9.85, 43.65], [5.51, 0.61, 42.19], [5.51, 8.45, 41.96], [3.67, 9.68, 40.7], [5.51, 7.07, 40.74], [3.67, 7.06, 40.73], [5.51, 8.34, 39.34], [5.51, 0.56, 39.41], [3.67, 1.88, 38.03], [5.51, 9.67, 38.03], [3.67, 9.67, 38.03], [5.51, 0.59, 36.67], [5.51, 8.37, 36.67], [3.67, 9.67, 35.32], [5.51, 1.88, 35.32], [3.67, 1.88, 35.32], [5.51, 8.37, 33.96], [5.51, 0.59, 33.96], [3.67, 1.88, 32.6], [5.51, 9.67, 32.6], [3.67, 9.67, 32.6], [5.5, 0.55, 31.19], [5.48, 8.33, 31.29], [3.67, 9.68, 29.92], [5.52, 1.87, 29.85], [3.67, 1.83, 29.82], [5.49, 8.45, 28.66], [5.58, 0.64, 28.34], [3.67, 1.9, 27.18], [5.51, 9.5, 27.16], [3.67, 9.8, 27.09], [5.44, 7.96, 26.1]], "largest_force_eV_per_A": 0.068}, "notes_on_the_results": {"warnings": ["Cs₂PbCl₆'s bare levels, and so the dipole, are those of its partly filled plane, and may be far from a real surface's. So may the line-up, where the crystals hardly bond.", "In the slab of LaAlO₃, the elements' potentials have shifted from the bulk's by amounts that differ by 0.34 eV, and their mean places its edges.", "LaAlO₃'s bare levels, and so the dipole, are those of its partly filled plane, and may be far from a real surface's. So may the line-up, where the crystals hardly bond."]}, "run_times": ["structure search with the learned potential PET-MAD and D3 (185 atoms): 680 s on 16 vCPUs (AMD EPYC).", "r²SCAN+rVV10 potentials and edges of a bulk crystal in our DFT code, 2 runs (5 to 9 atoms): 4 to 6 s each on 16 vCPUs (AMD EPYC).", "HSE06 band edges of a bulk crystal in our DFT code, 2 runs (5 to 9 atoms): 5 to 17 s each on 16 vCPUs (AMD EPYC, Intel Xeon).", "r²SCAN+rVV10 relaxation of a slab in our DFT code, 3 runs (45 to 185 atoms): 47 to 541 s each on 16 vCPUs (AMD EPYC).", "r²SCAN+rVV10 single point of a slab in our DFT code, 3 runs (45 to 185 atoms): 17 to 154 s each on 16 vCPUs (AMD EPYC, Intel Xeon)."]}